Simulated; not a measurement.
{"series": "Diffusion of Na along the Σ3 (111)[1-10] symmetric tilt boundary of metals", "what_changes": "the host", "about": "These values are gathered from the members' own records, and the series may have further members that aren't given here. A pair of members is compared in the methods that have both. The methods disagree on it if two put it in opposite orders, each by more than any stated margin, and it's otherwise too close to tell if one is within that margin. Signs are counted likewise. A percentage is null where the mean size is within the margin. Agreement between methods doesn't show that they're right.", "quantities": [{"quantity": "activation energy in the easiest direction, in eV", "methods_and_checks": ["r²SCAN forms and saddles in the DFT code, from a learned potential's search, with the other methods as single points on those structures, scaled to their own lattices. They're at 0 K, with one defect in a small periodic cell. Each activation energy counts from the lowest state in its own cell, so a boundary that binds the mover can have a higher one than the crystal and still carry more. H, B, C, N and O were made to travel only as interstitials. This sort missed its lab check, of activation energies in metals. Differences between guests in one metal were off by 0.41 eV, or 148% of their measured size. Differences between metals' self-diffusion were off by 0.50 eV, or 54% of their measured size. Most guests' measurements are of the triple product, which includes segregation, and were compared with the route's top over the guest in the perfect crystal. The median of three of our higher-energy boundaries stood for a polycrystal. Each was taken in its easiest direction, though a real polycrystal needs the harder ones too."], "members": [{"member": "Cu (fcc)", "r²SCAN": 1.55, "PBEsol": 1.67, "RPBE": 1.31}, {"member": "Mo (bcc)", "note": "For Na in place of Mo, with one Mo vacancy, at the boundary: its highest hop along [1-10] moves 5 atoms at once, by 7.5 Å in all, in a cell only 8.9 Å wide, so its barrier may depend on that width. ", "r²SCAN": 2.51, "PBEsol": 2.3, "RPBE": 2.35}], "agreement": {"margin": 0.05, "all methods": {"on_each_member's_sign": {"agree": 2, "disagree": 0}, "on_each_pair's_order": {"agree": 1, "disagree": 0}}, "PBEsol against r²SCAN": {"on_each_member's_sign": {"agree": 2, "disagree": 0}, "on_each_pair's_order": {"agree": 1, "disagree": 0}, "mean_difference": -0.045, "mean_absolute_difference_as_percent_of_the_mean_size": 8.1, "mean_absolute_difference_in_changes_between_members_as_percent_of_their_mean_size": 34.4}, "RPBE against r²SCAN": {"on_each_member's_sign": {"agree": 2, "disagree": 0}, "on_each_pair's_order": {"agree": 1, "disagree": 0}, "mean_difference": -0.2, "mean_absolute_difference_as_percent_of_the_mean_size": 9.9, "mean_absolute_difference_in_changes_between_members_as_percent_of_their_mean_size": 8.3}}}, {"quantity": "segregation energy of the lowest state, in eV (negative where it's bound)", "methods_and_checks": ["r²SCAN forms and saddles in the DFT code, from a learned potential's search, with the other methods as single points on those structures, scaled to their own lattices. They're at 0 K, with one defect in a small periodic cell. Each activation energy counts from the lowest state in its own cell, so a boundary that binds the mover can have a higher one than the crystal and still carry more. H, B, C, N and O were made to travel only as interstitials. This sort missed its lab check, of activation energies in metals. Differences between guests in one metal were off by 0.41 eV, or 148% of their measured size. Differences between metals' self-diffusion were off by 0.50 eV, or 54% of their measured size. Most guests' measurements are of the triple product, which includes segregation, and were compared with the route's top over the guest in the perfect crystal. The median of three of our higher-energy boundaries stood for a polycrystal. Each was taken in its easiest direction, though a real polycrystal needs the harder ones too."], "members": [{"member": "Cu (fcc)", "r²SCAN": 0.0, "PBEsol": 0.0, "RPBE": 0.0}, {"member": "Mo (bcc)", "note": "For Na in place of Mo, with one Mo vacancy, at the boundary: its highest hop along [1-10] moves 5 atoms at once, by 7.5 Å in all, in a cell only 8.9 Å wide, so its barrier may depend on that width. ", "r²SCAN": -1.02, "PBEsol": -0.81, "RPBE": -0.92}], "agreement": {"margin": 0.05, "all methods": {"on_each_member's_sign": {"agree": 1, "disagree": 0, "too_close_to_tell": 1}, "on_each_pair's_order": {"agree": 1, "disagree": 0}}, "PBEsol against r²SCAN": {"on_each_member's_sign": {"agree": 1, "disagree": 0, "too_close_to_tell": 1}, "on_each_pair's_order": {"agree": 1, "disagree": 0}, "mean_difference": 0.105, "mean_absolute_difference_as_percent_of_the_mean_size": 20.6, "mean_absolute_difference_in_changes_between_members_as_percent_of_their_mean_size": 20.6}, "RPBE against r²SCAN": {"on_each_member's_sign": {"agree": 1, "disagree": 0, "too_close_to_tell": 1}, "on_each_pair's_order": {"agree": 1, "disagree": 0}, "mean_difference": 0.05, "mean_absolute_difference_as_percent_of_the_mean_size": 9.8, "mean_absolute_difference_in_changes_between_members_as_percent_of_their_mean_size": 9.8}}}, {"quantity": "activation energy in the easiest direction less the perfect crystal's, in eV", "methods_and_checks": ["r²SCAN forms and saddles in the DFT code, from a learned potential's search, with the other methods as single points on those structures, scaled to their own lattices. They're at 0 K, with one defect in a small periodic cell. Each activation energy counts from the lowest state in its own cell, so a boundary that binds the mover can have a higher one than the crystal and still carry more. H, B, C, N and O were made to travel only as interstitials. This sort missed its lab check, of activation energies in metals. Differences between guests in one metal were off by 0.41 eV, or 148% of their measured size. Differences between metals' self-diffusion were off by 0.50 eV, or 54% of their measured size. Most guests' measurements are of the triple product, which includes segregation, and were compared with the route's top over the guest in the perfect crystal. The median of three of our higher-energy boundaries stood for a polycrystal. Each was taken in its easiest direction, though a real polycrystal needs the harder ones too."], "members": [{"member": "Cu (fcc)", "r²SCAN": -0.06, "PBEsol": -0.05, "RPBE": -0.06}, {"member": "Mo (bcc)", "note": "For Na in place of Mo, with one Mo vacancy, at the boundary: its highest hop along [1-10] moves 5 atoms at once, by 7.5 Å in all, in a cell only 8.9 Å wide, so its barrier may depend on that width. ", "r²SCAN": -1.64, "PBEsol": -1.72, "RPBE": -1.37}], "agreement": {"margin": 0.05, "all methods": {"on_each_member's_sign": {"agree": 1, "disagree": 0, "too_close_to_tell": 1}, "on_each_pair's_order": {"agree": 1, "disagree": 0}}, "PBEsol against r²SCAN": {"on_each_member's_sign": {"agree": 1, "disagree": 0, "too_close_to_tell": 1}, "on_each_pair's_order": {"agree": 1, "disagree": 0}, "mean_difference": -0.035, "mean_absolute_difference_as_percent_of_the_mean_size": 5.3, "mean_absolute_difference_in_changes_between_members_as_percent_of_their_mean_size": 5.7}, "RPBE against r²SCAN": {"on_each_member's_sign": {"agree": 2, "disagree": 0}, "on_each_pair's_order": {"agree": 1, "disagree": 0}, "mean_difference": 0.135, "mean_absolute_difference_as_percent_of_the_mean_size": 15.9, "mean_absolute_difference_in_changes_between_members_as_percent_of_their_mean_size": 17.1}}}, {"quantity": "activation energy of that mover's dilute flux in the easiest direction less the perfect crystal's, in eV (with the segregation energy counted)", "methods_and_checks": ["r²SCAN forms and saddles in the DFT code, from a learned potential's search, with the other methods as single points on those structures, scaled to their own lattices. They're at 0 K, with one defect in a small periodic cell. Each activation energy counts from the lowest state in its own cell, so a boundary that binds the mover can have a higher one than the crystal and still carry more. H, B, C, N and O were made to travel only as interstitials. This sort missed its lab check, of activation energies in metals. Differences between guests in one metal were off by 0.41 eV, or 148% of their measured size. Differences between metals' self-diffusion were off by 0.50 eV, or 54% of their measured size. Most guests' measurements are of the triple product, which includes segregation, and were compared with the route's top over the guest in the perfect crystal. The median of three of our higher-energy boundaries stood for a polycrystal. Each was taken in its easiest direction, though a real polycrystal needs the harder ones too."], "members": [{"member": "Cu (fcc)", "r²SCAN": -0.05, "PBEsol": -0.05, "RPBE": -0.06}, {"member": "Mo (bcc)", "note": "For Na in place of Mo, with one Mo vacancy, at the boundary: its highest hop along [1-10] moves 5 atoms at once, by 7.5 Å in all, in a cell only 8.9 Å wide, so its barrier may depend on that width. ", "r²SCAN": -2.66, "PBEsol": -2.53, "RPBE": -2.28}], "agreement": {"margin": 0.05, "all methods": {"on_each_member's_sign": {"agree": 1, "disagree": 0, "too_close_to_tell": 1}, "on_each_pair's_order": {"agree": 1, "disagree": 0}}, "PBEsol against r²SCAN": {"on_each_member's_sign": {"agree": 1, "disagree": 0, "too_close_to_tell": 1}, "on_each_pair's_order": {"agree": 1, "disagree": 0}, "mean_difference": 0.065, "mean_absolute_difference_as_percent_of_the_mean_size": 4.8, "mean_absolute_difference_in_changes_between_members_as_percent_of_their_mean_size": 5.0}, "RPBE against r²SCAN": {"on_each_member's_sign": {"agree": 1, "disagree": 0, "too_close_to_tell": 1}, "on_each_pair's_order": {"agree": 1, "disagree": 0}, "mean_difference": 0.185, "mean_absolute_difference_as_percent_of_the_mean_size": 14.4, "mean_absolute_difference_in_changes_between_members_as_percent_of_their_mean_size": 14.9}}}]}